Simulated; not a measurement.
{"title": "Native point defects in ScSi", "crystal": {"formula": "ScSi", "structure": "CrB type", "space group": "Cmcm (63)", "r²SCAN conventional cell's edges in Å, and its angles": [3.992, 9.892, 3.663, 90.0, 90.0, 90.0]}, "method": "Plane-wave PAW DFT in our DFT code, in a periodic cell of 96 sites, at the perfect crystal's lattice at 0 K, with no spin–orbit coupling or zero-point energy. The learned potential PET-MAD proposed the starting structures, and gives none of the values. Structures and vibrations are r²SCAN's, without spin, with 0.25 eV of Gaussian smearing and k-points about 0.25 Å⁻¹ apart. Energies are single points on an interpolated mesh that is three times as fine, extrapolated from 0.15 eV of smearing to none, each with a search for lower electronic and magnetic states at 0.39 Å⁻¹. PBEsol and RPBE take those structures, scaled to their own volumes of the crystal. The smooth cutoff's middle is 360 eV in r²SCAN and 360 eV in the others. Each energy is corrected to zero pressure, by r²SCAN's stress and bulk modulus.", "lab_check": "This method missed its lab check. The main method differed from the measured values of 12 energies of vacancies' formation and migration by 12% on average; 5 elements' activation energies of self-diffusion by 3% on average; 5 elements' diffusion coefficients at high temperatures by a factor of 6.9 on average (all too low); 7 tracers' activation energies in compounds by 27% on average (5 too high); and 4 tracers' diffusion coefficients in compounds by a factor of 110 on average (all too low). Those are in Al, Co, Cu, Mo, MoSi2, Ni2Si, Ni3Al, NiAl, TiAl and W, and we found no firm value for Ru, Rh or Ir. Only the compounds' tracers were outside our limits. Compounds were taken as exactly stoichiometric, though a slight excess of one element can move their energies by more than these misses.", "our_tests": "In r²SCAN, in five or six crystals of high symmetry, cells of over twice the size moved 24 single defects' formation energies by 2% on average (0.13 eV at most), and 10 vacancies' barriers by 2% (0.08 eV). One of those cells' 9 searches for an interstitial missed its lowest form, by 0.2 eV. Denser k-points moved such energies by under 1% on average, and prefactors by up to threefold. A second search, on another potential, repeated 20 of 20 defects' barriers, and VASP's single points differed on 13 by under 1% on average (0.04 eV at most). A search can still miss a lower form or route. ", "about": "Defects are dilute and in equilibrium, which a real film may be far from at 400 °C or less. All methods take their entropies from r²SCAN's classical harmonic vibrations, with any under 1.0 THz raised to that, and with an even thermal expansion to first order. Electrons' and spins' entropies are left out. A compound's formation energies are effective ones: the slope of the Arrhenius plot of a defect's number at 300 °C, at a fixed composition, which is about zero for the defect that holds an excess. An excess of either element is held in solution, though a real crystal may shed it as another phase. Lengths are in Å, volumes in Å³, charges in e and moments in μB. Bader charges are rough, and are left out where the program found their basins unstable.", "search": "Each unlike site's vacancy or antisite was shaken, and an extra atom was tried in the holes and as dumbbells. DFT relaxed the lowest few of each. A compound's vacancy may fall lower by taking in an atom of the other element, which isn't sought here.", "supercell": [[-7.9832, 9.8915, 0.0], [7.9832, 9.8915, 0.0], [7.9832, 0.0, -10.9901]], "perfect crystal, in r²SCAN": {"Si": {"mean Bader charge": -1.47, "mean Bader volume": 24.4}, "Sc": {"mean Bader charge": 1.47, "mean Bader volume": 11.7}}, "sets of far-apart defects that keep the composition, eV": {"the vacancies of one formula unit": {"r²SCAN": 4.24, "PBEsol": 4.53, "RPBE": 3.88}, "one antisite of each kind": {"r²SCAN": 7.16, "PBEsol": 6.8, "RPBE": 6.56}, "Sc's vacancy and interstitial": {"r²SCAN": 7.88, "PBEsol": 7.71, "RPBE": 7.52}, "Si's vacancy and interstitial": {"r²SCAN": 5.45, "PBEsol": 5.22, "RPBE": 4.98}}, "defects": [{"defect": "Sc vacancy", "stoichiometric": {"effective formation energy, eV": {"r²SCAN": 2.12, "PBEsol": 2.26, "RPBE": 1.94}, "log10 of its share of the sites at 400 °C": {"r²SCAN": -15.2, "PBEsol": -16.3, "RPBE": -13.8}}, "0.2 at.% more Sc": {"effective formation energy, eV": {"r²SCAN": 4.24, "PBEsol": 4.37, "RPBE": 3.88}, "log10 of its share of the sites at 400 °C": {"r²SCAN": -28.0, "PBEsol": -29.7, "RPBE": -25.3}}, "0.2 at.% more Si": {"effective formation energy, eV": {"r²SCAN": 0.63, "PBEsol": 0.95, "RPBE": 0.62}, "log10 of its share of the sites at 400 °C": {"r²SCAN": -6.4, "PBEsol": -8.8, "RPBE": -6.3}}, "r²SCAN relaxation volume": -1.3, "in r²SCAN": {"parts": [{"part": "Sc vacancy", "neighbours": {"Si": "4 at 2.72, 1 at 2.80, 2 at 2.95", "Sc": "2 at 3.27"}, "neighbours in the perfect cell": {"Si": "5 at 2.77, 2 at 2.95", "Sc": "2 at 3.30"}, "neighbours' mean Bader charges": {"Si": -1.25, "Sc": 1.49}}]}, "structure": {"elements, in order": "Si48Sc47", "positions": [[-1.9958, 10.6668, -0.9159], [-1.9956, 9.0931, -2.7462], [5.9872, 10.6964, -8.2512], [5.9873, 9.0932, -10.0748], [7.9933, 15.6279, -8.2492], [7.9389, 14.0615, -10.1017], [7.9856, 5.7442, -8.241], [7.9811, 4.1461, -10.0707], [1.99, 10.6912, -4.5745], [1.996, 9.0975, -6.4108], [1.9884, 10.6992, -0.9156], [1.9906, 9.0998, -2.7431], [9.9729, 10.6915, -8.2472], [9.9742, 9.0998, -10.0781], [3.9896, 15.6353, -4.5803], [3.9867, 14.0386, -6.4113], [4.0029, 15.6327, -0.9155], [3.9945, 14.0376, -2.7506], [3.9894, 5.744, -8.2409], [3.9944, 4.1461, -10.0706], [2.0018, 10.6915, -8.2474], [2.0006, 9.0995, -10.078], [3.9813, 5.736, -4.5732], [3.9868, 4.147, -6.4106], [3.9878, 5.7388, -0.9162], [4.037, 4.1692, -2.7211], [3.9816, 15.6269, -8.2497], [4.0368, 14.0603, -10.1024], [5.9873, 10.6829, -4.5769], [5.9873, 9.0869, -6.4048], [5.9875, 10.6821, -0.9156], [5.9875, 9.0869, -2.7461], [5.9874, 0.7916, -8.2448], [13.9705, 9.0875, -10.0753], [0.0018, 5.7438, -4.5803], [7.9883, 14.0386, -6.4111], [-0.0111, 5.741, -0.9156], [-0.0028, 4.1457, -2.7511], [0.0113, 15.6282, -4.5735], [7.9892, 4.1466, -6.4107], [0.0033, 15.6307, -0.9164], [-0.0441, 14.062, -2.7212], [9.9845, 10.6914, -4.5745], [9.9795, 9.0974, -6.4109], [-5.9807, 10.699, -0.9155], [2.0007, 18.9913, -2.743], [-1.9962, 10.6965, -4.5706], [-1.9959, 9.0871, -6.4169], [-1.9958, 6.3164, -2.7567], [5.9877, 13.4679, -8.226], [5.9873, 6.3164, -10.0642], [0.0027, 8.5105, -8.2482], [7.9746, 11.2751, -10.0773], [7.9818, 8.5195, -8.2415], [7.9815, 1.3732, -10.0771], [1.9902, 13.4652, -4.5661], [1.9952, 6.3245, -6.4105], [2.0187, 13.4713, -0.9158], [1.9881, 6.3248, -2.7386], [9.9725, 13.4657, -8.2558], [9.9717, 6.3249, -10.083], [3.9931, 18.4107, -4.5794], [3.9907, 11.2655, -6.4052], [-3.9872, 8.5125, -0.9154], [3.9934, 11.2646, -2.7441], [3.9929, 8.5192, -8.2416], [11.9766, 11.2646, -10.0773], [2.0025, 13.4657, -8.2561], [9.9864, 16.2167, -10.0831], [3.9887, 8.5106, -4.573], [3.9907, 1.3738, -6.4165], [3.9891, 8.5075, -0.9158], [-3.983, 11.2751, -2.7442], [11.9722, 8.5103, -8.2486], [4.0001, 11.2748, -10.0776], [5.9874, 13.459, -4.5812], [5.9876, 6.3238, -6.4185], [-1.9955, 3.5657, -0.9156], [5.9876, 6.2855, -2.7351], [5.9877, 3.5678, -8.2402], [5.9873, 16.177, -10.088], [-0.0015, 8.519, -4.5798], [7.984, 11.2656, -6.4056], [-0.0046, 8.5123, -0.9151], [7.9813, 11.2645, -2.7443], [7.9862, 8.5109, -4.5736], [0.0012, 11.2651, -6.4164], [0.002, 18.3984, -0.9155], [-0.0088, 11.2754, -2.7447], [2.0018, 3.5741, -4.5662], [1.9966, 16.2161, -6.411], [1.9731, 3.5797, -0.9164], [2.004, 16.2171, -2.7386], [5.9882, 3.5763, -4.5969], [5.9873, 16.2153, -6.4029]]}}, {"defect": "Si vacancy", "stoichiometric": {"effective formation energy, eV": {"r²SCAN": 2.12, "PBEsol": 2.27, "RPBE": 1.94}, "log10 of its share of the sites at 400 °C": {"r²SCAN": -15.2, "PBEsol": -16.3, "RPBE": -13.8}}, "0.2 at.% more Sc": {"effective formation energy, eV": {"r²SCAN": 0.0, "PBEsol": 0.16, "RPBE": 0.0}, "log10 of its share of the sites at 400 °C": {"r²SCAN": -2.4, "PBEsol": -2.9, "RPBE": -2.4}}, "0.2 at.% more Si": {"effective formation energy, eV": {"r²SCAN": 3.61, "PBEsol": 3.58, "RPBE": 3.26}, "log10 of its share of the sites at 400 °C": {"r²SCAN": -24.0, "PBEsol": -23.8, "RPBE": -21.4}}, "r²SCAN relaxation volume": -2.0, "in r²SCAN": {"parts": [{"part": "Si vacancy", "neighbours": {"Si": "2 at 2.39", "Sc": "4 at 2.78, 1 at 2.81, 2 at 2.92"}, "neighbours in the perfect cell": {"Si": "2 at 2.43", "Sc": "5 at 2.77, 2 at 2.95"}, "neighbours' mean Bader charges": {"Si": -1.8, "Sc": 1.43}}]}, "structure": {"elements, in order": "Si47Sc48", "positions": [[-1.9955, 9.1532, -2.7398], [5.9872, 10.6847, -8.2272], [5.9875, 9.1527, -10.0813], [7.9862, 15.6334, -8.2456], [7.9782, 14.0353, -10.0764], [7.9822, 5.7379, -8.2396], [7.9831, 4.1494, -10.0768], [1.992, 10.6827, -4.5808], [1.9957, 9.0845, -6.4109], [1.9373, 10.6892, -0.9159], [1.9839, 9.0894, -2.7464], [9.9751, 10.6831, -8.2408], [9.9674, 9.0898, -10.075], [3.9924, 15.6294, -4.5818], [3.9908, 14.0369, -6.4112], [3.9926, 15.6415, -0.9158], [3.9917, 14.0409, -2.7447], [3.9924, 5.7379, -8.2396], [3.9914, 4.1495, -10.0769], [1.9995, 10.6828, -8.2409], [2.0078, 9.0897, -10.0752], [3.9887, 5.742, -4.5761], [3.9907, 4.1453, -6.4104], [3.992, 5.745, -0.9158], [3.997, 4.1437, -2.7457], [3.9886, 15.6334, -8.2455], [3.997, 14.0355, -10.076], [5.9874, 10.6873, -4.5645], [5.9875, 9.0897, -6.3779], [5.9873, 10.688, -0.916], [5.9874, 9.0967, -2.7375], [5.9876, 0.7957, -8.2575], [13.9707, 9.0967, -10.0847], [-0.0011, 5.738, -4.5815], [7.9841, 14.0373, -6.4109], [-0.0014, 5.7502, -0.9157], [-0.0004, 4.1493, -2.7446], [0.003, 15.6334, -4.5762], [7.9841, 4.1451, -6.4104], [-0.0002, 15.6367, -0.9159], [-0.0052, 14.0354, -2.7454], [9.9825, 10.6827, -4.5814], [9.9791, 9.0843, -6.4112], [-5.929, 10.6893, -0.916], [2.0078, 18.981, -2.7468], [-1.9957, 10.6846, -4.5949], [-1.9956, 9.0893, -6.4442], [-1.9962, 13.4963, -0.9156], [-1.996, 6.3419, -2.7471], [5.9877, 13.4543, -8.253], [5.9872, 6.3414, -10.0742], [0.0024, 8.5152, -8.2557], [7.9631, 11.2676, -10.0323], [7.9566, 8.5139, -8.2446], [7.9969, 1.3738, -10.0848], [1.9948, 13.4575, -4.5727], [1.9957, 6.3164, -6.4105], [1.9869, 13.4567, -0.9159], [1.9916, 6.3205, -2.7485], [9.9776, 13.4578, -8.2487], [9.9748, 6.3206, -10.0729], [4.0186, 18.4057, -4.5777], [3.9918, 11.2635, -6.4082], [-3.9557, 8.5271, -0.9159], [3.9775, 11.265, -2.7372], [4.0182, 8.5139, -8.2443], [11.9612, 11.2653, -10.0846], [1.997, 13.4576, -8.2488], [9.9833, 16.2122, -10.0732], [3.989, 8.5155, -4.5663], [3.992, 1.372, -6.4138], [3.9825, 8.5163, -0.9158], [-3.9719, 11.2676, -2.7895], [11.9726, 8.5153, -8.2555], [4.0117, 11.2679, -10.0323], [5.9871, 13.4608, -4.5746], [5.9874, 6.3123, -6.3918], [-1.996, 3.5726, -0.9157], [5.9876, 6.3197, -2.7464], [5.9871, 3.5693, -8.247], [5.9875, 16.2112, -10.0754], [-0.0267, 8.5141, -4.5774], [7.9827, 11.2639, -6.4086], [-0.0358, 8.5271, -0.9153], [7.9971, 11.265, -2.7371], [7.9856, 8.5155, -4.5666], [-0.0002, 11.2634, -6.4136], [0.0088, 18.4079, -0.916], [-0.0197, 11.2677, -2.7894], [1.9969, 3.5661, -4.5726], [1.9959, 16.2077, -6.4108], [2.0043, 3.5656, -0.9158], [2.0001, 16.2123, -2.7487], [5.9874, 3.5624, -4.5686], [5.9873, 16.2036, -6.4297]]}}, {"defect": "Sc on Si's site", "stoichiometric": {"effective formation energy, eV": {"r²SCAN": 4.17, "PBEsol": 4.18, "RPBE": 3.91}, "log10 of its share of the sites at 400 °C": {"r²SCAN": -29.7, "PBEsol": -29.7, "RPBE": -27.8}}, "0.2 at.% more Sc": {"effective formation energy, eV": {"r²SCAN": -0.06, "PBEsol": -0.04, "RPBE": 0.04}, "log10 of its share of the sites at 400 °C": {"r²SCAN": -4.2, "PBEsol": -2.9, "RPBE": -4.9}}, "0.2 at.% more Si": {"effective formation energy, eV": {"r²SCAN": 7.16, "PBEsol": 6.8, "RPBE": 6.56}, "log10 of its share of the sites at 400 °C": {"r²SCAN": -47.4, "PBEsol": -44.7, "RPBE": -42.9}}, "r²SCAN relaxation volume": 13.0, "in r²SCAN": {"parts": [{"part": "Sc on Si's site", "neighbours": {"Si": "2 at 2.62", "Sc": "1 at 2.80, 4 at 2.89, 2 at 3.13"}, "Bader charge": 0.32, "Bader volume": 19.6}]}, "structure": {"elements, in order": "Si47Sc49", "positions": [[-1.9957, 9.0766, -2.774], [5.9874, 10.6624, -8.2583], [5.9875, 9.0769, -10.0479], [7.9968, 15.6423, -8.2458], [8.0009, 14.0717, -10.0694], [7.9761, 5.7241, -8.226], [7.9789, 4.1479, -10.0752], [2.03, 10.6767, -4.612], [1.9959, 9.063, -6.411], [1.9608, 10.6873, -0.9158], [1.9992, 9.0986, -2.7604], [10.0131, 10.6767, -8.2097], [9.9823, 9.0986, -10.0613], [3.9987, 15.6157, -4.5957], [3.998, 14.0267, -6.428], [4.0047, 15.642, -0.9158], [3.9959, 14.0395, -2.7465], [3.9988, 5.7241, -8.226], [3.996, 4.148, -10.0752], [1.9618, 10.6767, -8.21], [1.9925, 9.0985, -10.0614], [3.9779, 5.7508, -4.5759], [3.998, 4.1353, -6.3937], [3.9582, 5.778, -0.9158], [3.9738, 4.1803, -2.7522], [3.978, 15.6423, -8.2458], [3.9739, 14.0718, -10.0695], [5.9874, 10.6874, -4.5733], [5.9874, 9.0787, -6.3783], [5.9873, 10.6897, -0.9158], [5.9874, 9.1036, -2.7351], [5.9873, 0.7959, -8.2484], [13.9706, 9.1036, -10.0866], [-0.0071, 5.7241, -4.5957], [7.9768, 14.0267, -6.428], [-0.0131, 5.7504, -0.9158], [-0.0044, 4.148, -2.7465], [0.0136, 15.6423, -4.5758], [7.9768, 4.1352, -6.3937], [0.0333, 15.6694, -0.9158], [0.0177, 14.0718, -2.7522], [9.9449, 10.6767, -4.6119], [9.9791, 9.0629, -6.4108], [-5.9529, 10.6872, -0.9158], [1.9924, 18.99, -2.7603], [-1.9958, 10.6624, -4.5631], [-1.9958, 9.0788, -6.4432], [-1.9959, 13.7215, -0.9157], [-1.9958, 6.3077, -2.7652], [5.9874, 13.4423, -8.3117], [5.9874, 6.3077, -10.0566], [-0.0066, 8.5154, -8.2469], [8.0799, 11.2911, -9.9457], [7.9763, 8.4942, -8.212], [7.9915, 1.3752, -10.0778], [2.0038, 13.4576, -4.576], [1.9958, 6.3087, -6.4109], [1.9909, 13.4638, -0.9158], [1.9708, 6.3363, -2.7554], [9.987, 13.4576, -8.2457], [9.9541, 6.3363, -10.0663], [3.9985, 18.3858, -4.6096], [4.0069, 11.2551, -6.4284], [-3.9986, 8.5204, -0.9159], [3.9833, 11.2668, -2.7439], [3.9986, 8.4942, -8.2121], [11.9665, 11.2668, -10.0778], [1.9878, 13.4576, -8.2457], [10.0039, 16.2277, -10.0663], [3.9981, 8.5153, -4.5748], [4.0068, 1.3636, -6.3933], [3.9808, 8.5277, -0.9158], [-4.0885, 11.291, -2.8756], [11.9814, 8.5153, -8.2469], [3.8951, 11.291, -9.9463], [5.9874, 13.4503, -4.582], [5.9874, 6.3025, -6.376], [-1.9958, 3.5682, -0.9158], [5.9874, 6.3434, -2.7576], [5.9874, 3.5587, -8.2397], [5.9874, 16.2349, -10.0641], [-0.0068, 8.4943, -4.6097], [7.9679, 11.2551, -6.4283], [0.007, 8.5203, -0.9159], [7.9914, 11.2667, -2.7439], [7.9767, 8.5153, -4.5749], [-0.0152, 11.2551, -6.3934], [0.0107, 18.4192, -0.9158], [0.0969, 11.2911, -2.8761], [1.9878, 3.5661, -4.576], [1.9958, 16.2001, -6.4108], [2.0006, 3.5722, -0.9158], [2.0206, 16.2277, -2.7554], [5.9874, 3.5508, -4.51], [5.9874, 16.1941, -6.4457], [-1.9952, 10.9197, -0.9163]]}}, {"defect": "Si on Sc's site", "stoichiometric": {"effective formation energy, eV": {"r²SCAN": 2.98, "PBEsol": 2.62, "RPBE": 2.64}, "log10 of its share of the sites at 400 °C": {"r²SCAN": -20.4, "PBEsol": -17.8, "RPBE": -17.8}}, "0.2 at.% more Sc": {"effective formation energy, eV": {"r²SCAN": 7.22, "PBEsol": 6.84, "RPBE": 6.52}, "log10 of its share of the sites at 400 °C": {"r²SCAN": -45.9, "PBEsol": -44.6, "RPBE": -40.7}}, "0.2 at.% more Si": {"effective formation energy, eV": {"r²SCAN": 0.0, "PBEsol": 0.0, "RPBE": 0.0}, "log10 of its share of the sites at 400 °C": {"r²SCAN": -2.7, "PBEsol": -2.7, "RPBE": -2.7}}, "r²SCAN relaxation volume": 0.0, "in r²SCAN": {"parts": [{"part": "Si on Sc's site", "neighbours": {"Si": "1 at 2.44, 2 at 2.50", "Sc": "2 at 2.84, 1 at 3.00"}, "Bader charge": -0.47, "Bader volume": 21.2}], "other atoms far off any site, with that distance": [["Si", 0.88]]}, "structure": {"elements, in order": "Si49Sc47", "positions": [[-1.9958, 10.5726, -0.9501], [-1.9958, 9.0533, -2.7977], [5.9875, 10.709, -8.2591], [5.9874, 9.0778, -10.0554], [8.0075, 15.6354, -8.2322], [7.9456, 14.0936, -10.0797], [7.9761, 5.7468, -8.2276], [7.9756, 4.1528, -10.0633], [1.9969, 10.685, -4.5853], [2.008, 9.1017, -6.425], [1.9824, 10.7032, -0.9283], [1.9886, 9.0935, -2.7548], [9.9564, 10.7021, -8.2614], [9.9602, 9.1119, -10.0875], [3.987, 15.6333, -4.5788], [3.9782, 14.0361, -6.402], [4.0094, 15.6375, -0.912], [3.9861, 14.0379, -2.7452], [3.9988, 5.7468, -8.2276], [3.9994, 4.1528, -10.0633], [2.0185, 10.7021, -8.2614], [2.0147, 9.1119, -10.0875], [4.0016, 5.7294, -4.5591], [3.9935, 4.1457, -6.4016], [3.9667, 5.7764, -0.8856], [4.0258, 4.1407, -2.6868], [3.9674, 15.6354, -8.2322], [4.0293, 14.0937, -10.0797], [5.9874, 10.6783, -4.5759], [5.9875, 9.0934, -6.4108], [5.9874, 10.681, -0.918], [5.9875, 9.083, -2.7458], [5.9875, 0.7953, -8.2552], [13.9707, 9.0866, -10.079], [0.0046, 5.7418, -4.5788], [7.9967, 14.0361, -6.402], [-0.0177, 5.7459, -0.912], [0.0055, 4.1464, -2.7452], [-0.0099, 15.6208, -4.5591], [7.9814, 4.1457, -6.4016], [0.0249, 15.6679, -0.8856], [-0.0342, 14.0322, -2.6868], [9.978, 10.685, -4.5853], [9.9669, 9.1017, -6.425], [-5.974, 10.7032, -0.9283], [2.0031, 18.985, -2.7548], [-1.9958, 10.6479, -4.6305], [-1.9958, 9.0778, -6.4403], [-1.9958, 12.9216, -1.6058], [-1.9958, 6.3014, -2.765], [5.9875, 13.4802, -8.2147], [5.9875, 6.3126, -10.0573], [0.0165, 8.5174, -8.2596], [7.9439, 11.3123, -10.1223], [7.9748, 8.5277, -8.2525], [7.9869, 1.3774, -10.0802], [1.9683, 13.4538, -4.5457], [2.0131, 6.3249, -6.3943], [2.0247, 13.4704, -0.8928], [1.9893, 6.3233, -2.7315], [9.9713, 13.4719, -8.2541], [9.9507, 6.3404, -10.0669], [3.981, 18.3948, -4.6111], [3.9935, 11.2698, -6.4043], [-3.9838, 8.5203, -0.925], [3.9928, 11.2645, -2.7487], [4.0001, 8.5277, -8.2525], [11.9713, 11.2689, -10.0802], [2.0036, 13.4719, -8.2541], [10.0075, 16.2319, -10.0669], [3.9927, 8.5036, -4.5735], [3.9833, 1.3708, -6.4325], [3.9786, 8.5173, -0.9155], [-3.9718, 11.2576, -2.7752], [11.9584, 8.5173, -8.2597], [4.031, 11.3122, -10.1223], [5.9875, 13.4565, -4.5792], [5.9875, 6.3234, -6.397], [-1.9958, 3.5669, -0.915], [5.9875, 6.2707, -2.6888], [5.9875, 3.5664, -8.2347], [5.9875, 16.1943, -10.0669], [0.0107, 8.5033, -4.6111], [7.9814, 11.2698, -6.4043], [-0.0078, 8.5203, -0.925], [7.9821, 11.2645, -2.7487], [7.9822, 8.5036, -4.5735], [0.0084, 11.2623, -6.4325], [0.0131, 18.4088, -0.9155], [-0.0198, 11.2576, -2.7752], [2.0234, 3.5623, -4.5457], [1.9786, 16.2164, -6.3943], [1.967, 3.5789, -0.8928], [2.0024, 16.2147, -2.7315], [5.9875, 3.5464, -4.5657], [5.9875, 16.205, -6.4099]]}}, {"defect": "Sc interstitial", "stoichiometric": {"effective formation energy, eV": {"r²SCAN": 5.76, "PBEsol": 5.45, "RPBE": 5.58}, "log10 of its share of the sites at 400 °C": {"r²SCAN": -41.2, "PBEsol": -38.9, "RPBE": -39.9}}, "0.2 at.% more Sc": {"effective formation energy, eV": {"r²SCAN": 3.65, "PBEsol": 3.34, "RPBE": 3.64}, "log10 of its share of the sites at 400 °C": {"r²SCAN": -28.5, "PBEsol": -25.5, "RPBE": -28.5}}, "0.2 at.% more Si": {"effective formation energy, eV": {"r²SCAN": 7.25, "PBEsol": 6.76, "RPBE": 6.9}, "log10 of its share of the sites at 400 °C": {"r²SCAN": -50.1, "PBEsol": -46.4, "RPBE": -47.5}}, "r²SCAN relaxation volume": 20.6, "in r²SCAN": {"parts": [{"part": "Sc interstitial", "neighbours": {"Sc": "2 at 2.44, 2 at 2.58", "Si": "2 at 2.58, 2 at 2.61"}, "Bader charge": 0.77, "Bader volume": 12.1}]}, "structure": {"elements, in order": "Si48Sc49", "positions": [[-1.9959, 10.662, -0.9335], [-1.9959, 9.08, -2.7628], [5.9874, 10.7257, -8.2426], [5.9874, 9.1017, -10.0711], [8.0051, 15.605, -8.2426], [7.9803, 14.0266, -10.1101], [7.9871, 5.758, -8.2425], [7.9911, 4.1581, -10.062], [2.0108, 10.6915, -4.5641], [2.0472, 9.1169, -6.3831], [1.9807, 10.6915, -0.931], [1.9958, 9.0867, -2.7476], [9.9285, 10.738, -8.2426], [9.9276, 9.1169, -10.1021], [3.9377, 15.5986, -4.5125], [3.9945, 14.0266, -6.3751], [3.9876, 15.6277, -0.9105], [3.9803, 14.0064, -2.713], [3.9877, 5.758, -8.2426], [3.9837, 4.1581, -10.062], [2.0463, 10.738, -8.2426], [2.0472, 9.1169, -10.1021], [3.9875, 5.7362, -4.5845], [3.9837, 4.1581, -6.4231], [3.9377, 5.707, -0.9825], [3.9802, 4.1148, -2.782], [3.9697, 15.605, -8.2426], [3.9945, 14.0266, -10.11], [5.9874, 10.6621, -4.5616], [5.9874, 9.1017, -6.414], [5.9874, 10.7204, -0.9314], [5.9874, 9.0801, -2.7324], [5.9874, 0.7537, -8.2426], [13.9706, 9.1251, -10.1271], [0.0538, 5.707, -4.5125], [7.9803, 14.0266, -6.3751], [0.004, 5.7363, -0.9105], [0.0113, 4.1148, -2.713], [0.004, 15.6277, -4.5845], [7.9911, 4.1581, -6.4231], [0.0538, 15.5985, -0.9826], [0.0113, 14.0063, -2.7821], [9.964, 10.6915, -4.5642], [9.9276, 9.1169, -6.3831], [-5.9724, 10.6915, -0.931], [1.9958, 18.9782, -2.7476], [-1.9959, 10.7204, -4.5637], [-1.9958, 9.125, -6.3583], [-1.9958, 13.4282, -0.9634], [-1.9959, 6.2973, -2.7353], [5.9874, 13.5285, -8.2426], [5.9874, 6.3253, -10.073], [-1.9959, 7.3184, -8.2428], [7.9649, 11.2735, -10.0939], [7.9792, 8.5341, -8.2426], [8.0027, 1.3937, -10.0825], [1.9936, 13.4473, -4.5822], [1.997, 6.3347, -6.396], [1.998, 13.4473, -0.9128], [1.9958, 6.3157, -2.7475], [9.951, 13.4918, -8.2426], [9.9777, 6.3347, -10.0891], [3.9711, 18.4021, -4.5762], [4.0099, 11.2736, -6.3914], [-3.9775, 8.5084, -0.9294], [3.9895, 11.2505, -2.7352], [3.9956, 8.5341, -8.2426], [11.9554, 11.2852, -10.0825], [2.0238, 13.4918, -8.2426], [9.9803, 16.2262, -10.0891], [4.0057, 8.5085, -4.5657], [3.9721, 1.3936, -6.4027], [3.9711, 8.5107, -0.919], [-3.9937, 11.2505, -2.7599], [11.768, 8.659, -8.2426], [4.0099, 11.2735, -10.0938], [5.9874, 13.4283, -4.5317], [5.9874, 6.3253, -6.4121], [-1.9958, 3.5728, -0.8911], [5.9874, 6.2973, -2.7598], [5.9874, 3.5711, -8.2425], [5.9874, 16.114, -10.4234], [0.0205, 8.5107, -4.5762], [7.9649, 11.2736, -6.3914], [-0.0142, 8.5084, -0.9294], [7.9853, 11.2505, -2.7352], [7.969, 8.5085, -4.5657], [0.0194, 11.2851, -6.4027], [0.0205, 18.4021, -0.919], [0.002, 11.2505, -2.76], [1.9979, 3.5558, -4.5822], [1.9945, 16.2262, -6.396], [1.9936, 3.5558, -0.9128], [1.9958, 16.2072, -2.7475], [5.9874, 3.5728, -4.604], [5.9874, 16.1141, -6.062], [0.2067, -1.2325, 2.7475]]}}, {"defect": "Si interstitial", "stoichiometric": {"effective formation energy, eV": {"r²SCAN": 3.33, "PBEsol": 2.95, "RPBE": 3.04}, "log10 of its share of the sites at 400 °C": {"r²SCAN": -23.3, "PBEsol": -20.5, "RPBE": -21.2}}, "0.2 at.% more Sc": {"effective formation energy, eV": {"r²SCAN": 5.45, "PBEsol": 5.06, "RPBE": 4.98}, "log10 of its share of the sites at 400 °C": {"r²SCAN": -36.1, "PBEsol": -33.9, "RPBE": -32.6}}, "0.2 at.% more Si": {"effective formation energy, eV": {"r²SCAN": 1.84, "PBEsol": 1.64, "RPBE": 1.72}, "log10 of its share of the sites at 400 °C": {"r²SCAN": -14.5, "PBEsol": -13.0, "RPBE": -13.6}}, "r²SCAN relaxation volume": 16.4, "in r²SCAN": {"parts": [{"part": "Si interstitial", "neighbours": {"Si": "2 at 2.42, 2 at 2.61", "Sc": "2 at 2.45, 2 at 2.48"}, "Bader charge": -1.07, "Bader volume": 17.8}]}, "structure": {"elements, in order": "Si49Sc48", "positions": [[-1.9852, 10.7007, -0.9255], [-1.9958, 9.1029, -2.7476], [6.032, 10.7024, -8.2426], [6.0454, 9.1076, -10.1106], [7.9977, 15.6958, -8.2426], [7.9828, 14.0554, -10.0728], [7.9831, 5.7337, -8.2426], [7.9849, 4.1392, -10.0722], [1.9958, 10.7194, -4.566], [1.9958, 9.0669, -6.3945], [1.9958, 10.6845, -0.9209], [1.9958, 9.0968, -2.7594], [9.9791, 10.688, -8.2426], [9.9791, 9.095, -10.0778], [3.9932, 15.6309, -4.5845], [3.9898, 14.0306, -6.413], [4.0353, 15.6214, -0.9567], [4.0012, 14.0267, -2.7639], [3.9772, 5.8043, -8.2426], [3.9919, 4.164, -10.0728], [1.9959, 10.6537, -8.2426], [1.9958, 9.0669, -10.0907], [4.0354, 5.7299, -4.5385], [3.9919, 4.164, -6.4124], [3.9932, 5.7394, -0.9106], [4.0012, 4.1352, -2.7312], [3.9916, 15.6252, -8.2426], [3.9898, 14.0307, -10.0722], [5.998, 10.7008, -4.5696], [6.0454, 9.1075, -6.3746], [5.9769, 10.7007, -0.9255], [5.9874, 9.1029, -2.7476], [5.9429, 0.8109, -8.2426], [13.9127, 9.1076, -10.1106], [-0.0439, 5.7298, -4.5384], [7.9828, 14.0555, -6.4124], [-0.0018, 5.7394, -0.9106], [-0.0098, 4.1352, -2.7312], [-0.0018, 15.6309, -4.5845], [7.9849, 4.1392, -6.413], [-0.0439, 15.6213, -0.9567], [-0.0098, 14.0266, -2.7639], [9.9791, 10.6845, -4.5742], [9.9791, 9.095, -6.4074], [-5.9874, 10.7193, -0.9291], [1.9958, 18.9882, -2.7357], [-2.0064, 10.7007, -4.5696], [-2.0537, 9.1076, -6.3746], [1.9958, -2.3828, 2.7475], [-1.9986, 13.4582, -0.913], [-1.9959, 6.3235, -2.7476], [5.9814, 13.4487, -8.2426], [5.996, 6.3195, -10.0677], [-0.2339, 8.585, -8.2426], [8.0013, 11.2797, -10.0816], [7.9949, 8.5192, -8.2426], [7.9777, 1.3576, -10.0763], [1.9957, 13.467, -4.5804], [1.9957, 6.2076, -6.1715], [1.9957, 13.4475, -0.9437], [1.9957, 6.3155, -2.7329], [9.979, 13.4694, -8.2426], [9.979, 6.315, -10.0753], [3.976, 18.4072, -4.5607], [3.9972, 11.2491, -6.4089], [-3.98, 8.5174, -0.9187], [3.9912, 11.2695, -2.7513], [4.2255, 8.5849, -8.2426], [11.9568, 11.2797, -10.0816], [1.9957, 13.4426, -8.2426], [9.979, 16.0991, -10.3136], [4.0033, 8.5174, -4.5765], [3.9736, 1.3882, -6.4036], [3.976, 8.5157, -0.9345], [-3.9921, 11.2695, -2.7438], [11.9633, 8.5192, -8.2426], [3.9972, 11.2491, -10.0763], [5.9847, 13.4582, -4.5821], [5.996, 6.3195, -6.4175], [-1.9932, 3.5667, -0.913], [5.9873, 6.3235, -2.7476], [5.9933, 3.5572, -8.2426], [5.9788, 16.211, -10.0677], [-0.0116, 8.5174, -4.5765], [8.0013, 11.2797, -6.4036], [0.0157, 8.5157, -0.9345], [7.9837, 11.2695, -2.7438], [7.9989, 8.5157, -4.5607], [-0.0055, 11.2491, -6.4089], [-0.0116, 18.4089, -0.9187], [0.0005, 11.2695, -2.7514], [1.9957, 3.556, -4.5514], [1.9957, 16.2065, -6.4099], [1.9957, 3.5755, -0.9147], [1.9957, 16.207, -2.7622], [5.99, 3.5667, -4.5821], [5.9788, 16.211, -6.4174]]}}], "run_times": ["r²SCAN relaxation of the crystal, and its stresses in each functional, in our DFT code (4 atoms): 109 s on 16 vCPUs (AMD EPYC).", "r²SCAN relaxation in our DFT code, 8 runs (95 to 97 atoms): 16 to 77 s each on 16 vCPUs (AMD EPYC).", "r²SCAN single point, with a search for lower electronic states, in our DFT code, 7 runs (95 to 97 atoms): 212 to 698 s each on 16 vCPUs (AMD EPYC, Intel Xeon).", "PBEsol single point, with a search for lower electronic states, in our DFT code, 7 runs (95 to 97 atoms): 124 to 175 s each on 16 vCPUs (AMD EPYC, Intel Xeon).", "RPBE single point, with a search for lower electronic states, in our DFT code, 7 runs (95 to 97 atoms): 126 to 180 s each on 16 vCPUs (AMD EPYC, Intel Xeon).", "r²SCAN vibrations in our DFT code, 8 runs (95 to 97 atoms): 11 to 203 s each on one H200.", "search for forms on a learned potential, 6 runs (95 to 97 atoms): 24 to 130 s each on 16 vCPUs (AMD EPYC, Intel Xeon).", "r²SCAN single points on proposed structures in our DFT code, 6 runs (95 to 97 atoms): 27 to 67 s each on 16 vCPUs (AMD EPYC, Intel Xeon)."]}